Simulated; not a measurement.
{"material": "amorphous Ge₃₄Sb₁₆Te₄₂Se₈", "family": "chalcogenide glasses", "design": {"Ge": 34, "As": 0, "Sb": 16, "Si": 0, "Ga": 0, "chalcogens": {"Te": 84, "Se": 16}}, "nominal_atomic_percent": {"Ge": 34, "Sb": 16, "Te": 42.0, "Se": 8.0}, "method": "One small cell of this glass, which a learned potential quenched from the melt. r²SCAN-D3 in the DFT code relaxed the atoms without spin, in a cell whose volume the potential had set, and HSE06 was run on the result. A gap lies between a cell's highest filled and lowest empty levels at Γ. The gap without tail states leaves about four orbitals per hundred atoms out of each band. The formation energy is from the elements' crystals, with no correction. The quench is many orders of magnitude faster than any real melt's, and the glass has no hydrogen or pores, so a deposited film may be denser or lighter. This composition may crystallise or unmix when it is really melted. In tests r²SCAN-D3 lowered the potential's resting cells by 20 to 75 meV/atom, so the potential's structures are approximate.", "check_against_measurements": "None of these values has been checked against measurements.", "atoms_in_the_cell": {"Ge": 28, "Sb": 14, "Se": 7, "Te": 35}, "shows_crystalline_order": false, "formation_energy_ev_per_atom": 0.022, "r2scan_gap_ev": 0.499, "r2scan_gap_without_tail_states_ev": 0.97, "hse06_gap_ev": 0.69, "hse06_gap_without_tail_states_ev": 1.221, "relaxation": {"converged": true, "steps": 11, "energy_change_ev": -2.275, "largest_force_left_ev_per_angstrom": 0.056}, "structure_from_the_learned_potential": {"cubic_cell_side_angstrom": 13.83, "positions_angstrom": {"Ge": [[0.332, 3.584, 12.966], [11.285, 13.69, 12.836], [8.907, 10.475, 12.983], [9.422, 1.576, 1.801], [6.14, 5.735, 0.543], [6.125, 2.231, 1.265], [1.558, 9.395, 5.706], [3.207, 7.828, 4.451], [4.013, 6.039, 9.282], [8.691, 3.113, 9.453], [9.043, 3.73, 11.828], [10.955, 13.396, 1.458], [12.373, 5.502, 10.043], [11.12, 2.259, 12.175], [11.587, 4.512, 4.366], [12.021, 1.933, 7.237], [6.921, 8.395, 3.102], [4.75, 12.163, 6.757], [12.629, 12.07, 4.76], [11.981, 11.174, 10.432], [1.438, 13.423, 6.822], [9.19, 4.602, 7.513], [0.045, 6.509, 1.484], [10.15, 5.912, 2.826], [2.229, 9.25, 8.113], [7.332, 12.21, 2.052], [13.639, 7.83, 10.838], [3.894, 2.31, 7.767]], "Sb": [[1.686, 9.897, 10.872], [9.868, 11.117, 2.338], [4.543, 10.034, 0.617], [3.079, 1.178, 3.792], [5.111, 2.722, 11.652], [2.477, 5.422, 5.551], [0.549, 10.762, 13.577], [5.586, 10.561, 10.081], [9.956, 8.012, 9.32], [12.65, 9.728, 2.631], [10.677, 1.988, 4.718], [3.416, 4.941, 1.139], [8.219, 10.318, 6.475], [11.433, 7.551, 1.088]], "Se": [[10.424, 5.811, 11.497], [10.386, 10.194, 7.931], [9.873, 12.266, 11.428], [5.424, 6.78, 3.917], [7.294, 0.671, 2.939], [7.15, 7.99, 0.74], [11.896, 9.194, 11.997]], "Te": [[7.976, 4.368, 1.914], [8.049, 1.305, 13.219], [13.659, 13.007, 11.938], [6.382, 1.799, 9.298], [11.981, 3.337, 0.605], [1.97, 11.819, 4.748], [2.442, 2.41, 0.218], [11.724, 5.188, 7.081], [9.2, 7.865, 4.313], [10.089, 1.03, 8.874], [3.888, 8.528, 11.886], [1.511, 6.658, 8.196], [1.971, 8.271, 2.115], [7.785, 8.933, 10.983], [7.836, 6.766, 7.913], [4.951, 4.801, 7.007], [8.236, 3.257, 5.526], [6.499, 11.95, 13.354], [4.349, 3.721, 3.539], [1.424, 2.112, 5.968], [5.201, 0.834, 5.634], [4.849, 8.958, 7.799], [3.103, 13.037, 8.776], [2.773, 12.224, 0.627], [13.205, 2.859, 10.554], [0.95, 6.17, 12.774], [6.523, 5.211, 11.748], [2.863, 3.704, 10.226], [12.787, 12.995, 7.413], [12.992, 0.309, 2.986], [9.725, 12.278, 4.931], [5.758, 10.772, 3.614], [0.21, 4.569, 3.331], [7.144, 12.356, 8.195], [12.89, 8.653, 5.237]]}}, "structure_relaxed_by_dft": {"cubic_cell_side_angstrom": 13.83, "positions_angstrom": {"Ge": [[0.314, 3.291, 13.097], [11.119, 13.624, 12.996], [8.691, 10.625, 12.96], [9.466, 1.58, 1.948], [5.973, 5.648, 0.369], [6.241, 2.107, 1.034], [1.737, 9.365, 5.736], [2.968, 7.697, 4.33], [3.694, 5.912, 9.384], [8.798, 3.058, 9.49], [8.948, 3.692, 11.955], [10.846, 13.284, 1.657], [12.492, 5.304, 10.414], [10.939, 2.158, 12.204], [11.623, 4.845, 4.418], [12.135, 2.052, 7.047], [6.782, 8.445, 3.003], [4.98, 12.257, 6.633], [12.817, 12.046, 4.645], [11.775, 11.42, 10.291], [1.552, 13.319, 6.733], [9.095, 4.634, 7.615], [0.085, 6.534, 1.309], [10.284, 5.982, 2.55], [2.216, 9.249, 8.181], [7.604, 12.335, 1.835], [13.477, 7.96, 10.909], [4.105, 2.273, 7.798]], "Sb": [[1.416, 10.09, 11.16], [10.092, 10.775, 2.55], [4.438, 10.149, 0.541], [3.636, 1.318, 3.9], [5.102, 3.023, 11.681], [2.297, 5.286, 5.488], [0.312, 10.757, 13.807], [5.495, 10.494, 10.021], [10.062, 7.81, 9.479], [12.787, 9.678, 2.93], [10.722, 2.236, 4.55], [3.295, 4.857, 1.072], [8.478, 10.208, 6.552], [11.596, 7.755, 1.032]], "Se": [[10.511, 5.685, 11.759], [10.618, 9.917, 7.928], [9.661, 12.383, 11.422], [5.355, 7.197, 4.408], [7.282, 0.757, 2.915], [6.765, 7.964, 0.642], [11.625, 9.394, 11.74]], "Te": [[7.946, 4.298, 1.503], [7.964, 1.083, 13.109], [13.525, 12.973, 12.131], [6.411, 1.836, 9.425], [11.906, 3.155, 0.639], [2.002, 11.77, 4.628], [2.465, 2.14, 0.337], [11.646, 5.292, 7.716], [9.05, 7.799, 4.116], [10.31, 1.044, 8.739], [3.714, 8.662, 11.887], [1.341, 6.635, 8.115], [2.303, 8.034, 1.785], [7.719, 8.962, 11.055], [7.766, 6.813, 8.077], [4.801, 4.912, 7.078], [8.447, 3.842, 5.246], [6.258, 12.095, 13.211], [4.426, 4.015, 3.597], [1.618, 1.983, 5.796], [5.683, 1.031, 5.866], [4.83, 8.961, 7.746], [3.255, 13.004, 8.666], [2.554, 12.243, 0.76], [13.144, 2.488, 10.759], [1.044, 5.902, 12.687], [6.183, 5.638, 11.559], [2.729, 3.484, 10.258], [12.852, 13.074, 7.241], [13.048, 0.232, 2.882], [9.768, 12.25, 4.938], [5.924, 10.884, 3.452], [0.205, 4.564, 3.057], [7.26, 12.229, 8.191], [13.174, 8.284, 5.327]]}}, "run_times": ["a learned potential's quench at 0.5 K/ps in LAMMPS, 4 melts to a run, 4 runs (400 atoms): 5,956 to 7,638 s each on 4 vCPUs (AMD EPYC).", "a learned potential's quench of 6 small cells in LAMMPS (78 atoms): 205 s on 4 vCPUs (AMD EPYC).", "r²SCAN-D3 relaxation, 6 runs (76 to 84 atoms): 133 to 515 s each on 16 vCPUs (AMD EPYC, Intel Xeon).", "r²SCAN-D3 single point, 6 runs (76 to 84 atoms): 9 to 28 s each on 16 vCPUs (AMD EPYC, Intel Xeon).", "HSE06 single point, 6 runs (76 to 84 atoms): 25 to 77 s each on 16 vCPUs (AMD EPYC, Intel Xeon)."]}